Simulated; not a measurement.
{"reaction": "TaHCp2 + CH3OH → TaH2(CH3O)Cp2", "what": "Oxidative addition in the gas: the metal inserts into the O–H bond of CH3OH.", "abbreviations": {"Cp": "cyclopentadienyl, C5H5"}, "about": "One reaction of two uncharged molecules in the gas. The first is a precursor for atomic layer or chemical vapour deposition, a fragment of one or the product of its earlier exchanges, and the other a co-reactant, etchant, by-product or radical that it may meet. Such reactions run where doses overlap, and are only analogues of those on a surface. The reaction was listed by rule, so the same pair may react faster in another way, and its molecules may never have been made. Each is taken as a monomer, though some, such as BH3 and many of Al's, dimerise. Formulas show which atoms are joined, and no multiple bonds.", "method": {"program": "PySCF 2.15.1, in Gaussian basis sets with density fitting. Elements beyond Kr have scalar-relativistic core potentials, and lighter ones no relativity.", "search": "The learned potential OrbMol-v2 searched each molecule's shapes, conformers and spins. It sought the path from random guesses with the bonds half made, and by drawing the free molecules together, and followed each saddle down on both sides. Isomers of one complex are taken to interconvert freely.", "structures": "The lowest few forms of each molecule and the lowest path's saddles were relaxed in ωB97X-D3(BJ), in def2-TZVP with def2-SVP on C and H. So were that path's intermediates, and the reactants' complex and the deepest one where the potential binds them by over 34 kJ/mol, in one whole spin. That functional also gave the harmonic vibrations (by finite differences), the dipoles, the Mayer bond orders and the Hirshfeld charges, whose free atoms are spherical, spin-restricted Hartree–Fock ones.", "energies": "Single points on those structures in def2-TZVPD, with no counterpoise correction. ωB97M-V is the main method, and each molecule has the spin that is lowest in it. Open shells are unrestricted, and so is a singlet saddle, pair's complex or molecule with a partly filled d shell, where ωB97X-D3(BJ) finds that lower. Those states were tested for stability only in that functional, from which the others start. The d⁰ molecules of Cr, Ru and Os were tested too, unless a doubt says otherwise, but are taken as open shells only where all four functionals prefer that by 8 kJ/mol or more, since exact exchange favours it. Other singlet molecules are restricted and untested. r²SCAN has no exact exchange, and usually puts barriers too low. Spin–orbit coupling is left out, but for the levels of free O, OH and halogen atoms, which are from separate first-order PBE0 runs in our DFT code.", "thermal_terms": "Ideal gases at 1 bar, of rigid rotors with unscaled harmonic vibrations, each in one conformer. The entropy of modes under about 100 cm⁻¹ is damped by Grimme's formula. All the methods share these terms.", "rates": "Transition-state theory from the free reactants over each saddle, with Eckart's tunnelling. That is in series with their meeting, as hard spheres 5 Å across, and with the products' parting, by detailed balance with such a meeting (or for a single product, with its falling apart at kT/h). They're forward rates, in the limit of high pressure, with any complex in a steady state. An error of 10 kJ/mol changes one eightfold at 300 °C. The shared entropies' error can be tenfold too, and isn't in the spread."}, "known_errors": ["Against measurements on small molecules, ωB97M-V missed three of our five marks. Its reaction enthalpies are off by 7 kJ/mol on average (8%) in 27 cases with no transition metal, which passed, and by 20 (24%) in 14 with one, which missed. Its 16 rates of abstraction are off threefold on average, which passed. Its 12 other rates are off twentyfold, and their changes between like cases by 106%, which missed. The worst are its only two of transition metals: Ti(NMe2)4 with NH3 is ten million times too slow, for no known reason, and Fe(CO)4 with H2, which changes spin, 20,000 times too fast. Its 20 activation energies are off by 7 kJ/mol (42%), which missed. In that order CCSD(T), which lacks that Ti case, is off by 6%, 16%, elevenfold, eightfold and 21%. Four more cases have no calculated rate. Nearly all the rates are of silanes and germanes, and none is of Mo, W, Ru, Rh or Ir, nor of an exchange between centres, a silylation, an addition to an oxo or a transfer of O.", "In 47 random cases with a rate, most of them small, a separate search from other random starts gave one over ten times higher in 1 (2%), by 300,000 times, and over ten times lower in 2.", "DFT refines only the potential's lowest saddle for a stage, unless that fails. "], "molecules": {"TaHCp2": {"spin": "triplet", "other_spins_over_it_kJ_mol": {"singlet, as one determinant that mixes spins (⟨S²⟩ is 1.00 in ωB97M-V), so the pure spin's gap can be twice this": {"ωB97M-V": 24.5, "PW6B95-D3(BJ)": 23.0, "PBE0-D3(BJ)": 22.8, "r²SCAN-D4": 19.1}}, "charges_e": ["Ta +0.24"], "dipole_D": 1.9, "symmetry_number": 2}, "CH3OH": {"spin": "singlet", "reacting_bonds": ["O–H 0.96 Å, order 0.98"], "charges_e": ["O -0.26"], "dipole_D": 1.78, "symmetry_number": 1}, "TaH2(CH3O)Cp2": {"spin": "singlet", "reacting_bonds": ["Ta–O 2.02 Å, order 0.90", "Ta–H 1.73 Å, order 0.86"], "charges_e": ["Ta +0.41"], "dipole_D": 2.56, "symmetry_number": 1}}, "the_parted_bond_in_the_product": "O–H 3.49 Å, order 0.00", "reaction_enthalpy_at_298_K_kJ_mol": {"ωB97M-V": -135.7, "PW6B95-D3(BJ)": -143.6, "PBE0-D3(BJ)": -130.6, "r²SCAN-D4": -145.4, "range": "14.8 kJ/mol, 11% of their mean size", "signs": "agree"}, "of_which_zero_point_kJ_mol": 4.4, "reaction_entropy_at_298_K_J_mol_K": -179.7, "ωB97M-V_reaction_free_energy_at_1_bar_kJ_mol": {"100 °C": -68.3, "200 °C": -50.0, "300 °C": -31.8, "400 °C": -13.6}, "paths": [{"whole_spin": "singlet", "tries": 208, "path": "The lowest found. A lower one may exist.", "stages": [{"saddle_between": "the reactants' complex and the product, by descents on the potential, whose saddle is like this one", "imaginary_mode_cm-1": "1375i", "enthalpy_over_the_free_reactants_at_298_K_kJ_mol": {"ωB97M-V": 3.6, "PW6B95-D3(BJ)": -11.0, "PBE0-D3(BJ)": -3.8, "r²SCAN-D4": -17.3, "range": "20.9 kJ/mol, 234% of their mean size", "signs": "differ"}, "of_which_zero_point_kJ_mol": -2.3, "entropy_at_298_K_J_mol_K": -184.9, "parting": ["O–H 1.29 Å, order 0.32"], "forming": ["Ta–O 2.24 Å, order 0.49", "Ta–H 1.82 Å, order 0.53"], "charge_on_the_first_reactants_atoms_e": 0.13, "structure_Å": "Ta 0.00 0.00 0.00; C -1.00 -2.21 0.14; H -0.40 -3.09 0.39; C -1.67 -1.38 1.06; H -1.63 -1.48 2.15; C -2.31 -0.32 0.36; H -2.98 0.43 0.79; C -2.02 -0.52 -1.03; H -2.41 0.08 -1.85; C -1.19 -1.68 -1.16; H -0.82 -2.11 -2.09; C 1.00 0.52 -2.10; H 0.94 -0.16 -2.94; C 2.05 0.60 -1.16; H 2.93 -0.04 -1.14; C 1.74 1.61 -0.22; H 2.36 1.88 0.63; C 0.49 2.21 -0.57; H 0.06 3.12 -0.15; C 0.03 1.52 -1.74; H -0.87 1.76 -2.31; H 1.28 -1.13 0.50; C 1.26 0.93 2.85; H 1.12 0.81 3.94; H 2.16 0.35 2.54; H 1.46 2.00 2.65; O 0.11 0.47 2.19; H -0.51 1.17 1.31"}]}, {"whole_spin": "triplet", "tries": 240, "path": "None was found, which doesn't show that the reaction is slow."}], "rates": {"whole_spin": "singlet", "caution": "Some of these results are doubtful; see the notes after them.", "°C": [100, 200, 300, 400], "log10_rate_constant_cm3_per_molecule_and_s": {"ωB97M-V": [-16.3, -16.1, -15.9, -15.7], "PW6B95-D3(BJ)": [-14.5, -14.7, -14.7, -14.7], "PBE0-D3(BJ)": [-15.5, -15.5, -15.4, -15.3], "r²SCAN-D4": [-13.7, -14.0, -14.1, -14.2], "range": [2.6, 2.1, 1.8, 1.5]}, "ωB97M-V_log10_chance_per_collision": [-6.9, -6.7, -6.6, -6.5], "ωB97M-V_limited_at_300_°C_by": "a saddle", "ωB97M-V_tunnelling_factor_at_the_highest_saddle": [2.0, 1.6, 1.4, 1.3], "notes_on_the_results": {"caution": ["The triplet path has no rate, and may lie lower, so the real rate may be far higher than the one given."]}}, "doubts": ["A single product has to lose its energy in collisions, so at a reactor's low pressure the rate can be far lower, or the product may fall apart in another way.", "An open 5d shell has strong spin–orbit coupling, which is left out, and can move these energies by tens of kJ/mol.", "Some of these results are doubtful; see the notes after them."], "notes_on_the_results": {"doubts": ["The rate is the singlet path's, which the reactants in their lowest spins can reach only by a change of spin. That crossing wasn't calculated, and can make it far slower.", "The triplet path has no rate, and may lie lower, so the real rate may be far higher than the one given.", "The product's values are for its lowest isomer, whose new ligands are 137° apart. The path may end in a higher isomer that has them side by side, and no way between the two was sought."]}, "run_times": ["search over shapes, conformers and spins, with the learned potential OrbMol-v2, 2 runs (6 to 22 atoms): 12 to 265 s each on 4 vCPUs (AMD EPYC).", "ωB97X-D3(BJ) relaxations and vibrations, and single points in four functionals, in PySCF (22 atoms): 4,456 s on 8 vCPUs (AMD EPYC).", "ωB97X-D3(BJ) relaxations and vibrations, and single points in four functionals, in PySCF (6 atoms): 31 s on 4 vCPUs (AMD EPYC).", "search over shapes, conformers and spins, with the learned potential OrbMol-v2 (28 atoms): 235 s on 16 vCPUs (AMD EPYC).", "ωB97X-D3(BJ) relaxations and vibrations, and single points in four functionals, in PySCF (28 atoms): 3,989 s on 16 vCPUs (AMD EPYC).", "search for a reaction's path, with the learned potential OrbMol-v2, 4 runs (28 atoms): 1,328 to 3,156 s each on 16 vCPUs (AMD EPYC, Intel Xeon).", "ωB97X-D3(BJ) saddle search and vibrations, and single points in four functionals, in PySCF (28 atoms): 2,915 s on 16 vCPUs (Intel Xeon)."]}